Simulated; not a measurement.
{"series": "Adsorption of MeOH on hydroxylated Al₂O₃", "what_changes": "its form and face", "about": "These values are gathered from the members' own records, and the series may have further members that aren't given here. A pair of members is compared in the methods that have both. The methods disagree on it if two put it in opposite orders, each by more than any stated margin, and it's otherwise too close to tell if one is within that margin. Signs are counted likewise. A percentage is null where the mean size is within the margin. Agreement between methods doesn't show that they're right.", "quantities": [{"quantity": "adsorption energy, in eV", "methods_and_checks": ["Plane-wave PAW DFT, with one adsorbate in a periodic slab's cell. A learned potential proposed the poses, r²SCAN+rVV10 relaxed the best, and the other functionals took its lowest structure, which they relaxed again on metals and left as it was elsewhere, so another form may be lower in them. Each value is for the lowest structure found in which the adsorbate stays whole, counted from the clean slab and the free adsorbate, and is negative for binding. A member that reacted in every start, or in effect in its lowest structure, is missing. Reactions weren't searched for and no barrier was calculated, so a member with no remark on a lower product may be only metastable too. Members can also differ in their cell, as each one's coverage shows, and unlike surfaces in their slab's thickness and in how fully they're ended."], "members": [{"member": "hydroxylated α-Al₂O₃(0001), with 15.3 bridging OH per nm²", "note": "0.7 per nm²; hydrogen-bonded; its class is unchecked against measurements", "r²SCAN+rVV10": -0.73, "rev-vdW-DF2": -0.68, "RPBE-D3": -0.67, "HSE06-D3": -0.71, "ωB97M-V": -0.68}, {"member": "hydroxylated α-Al₂O₃(1-102), with 4.1 terminal OH and 4.1 bridging OH per nm²", "note": "0.8 per nm²; O bonded to the surface's Al at 1.92 Å, hydrogen-bonded; counted from a metastable form of the clean slab; its class is unchecked against measurements", "r²SCAN+rVV10": -1.86, "rev-vdW-DF2": -1.63, "RPBE-D3": -1.54, "HSE06-D3": -1.76, "ωB97M-V": -1.82}, {"member": "amorphous Al₂O₃ with 7.2 OH per nm²", "note": "0.9 per nm²; O bonded to the surface's Al at 1.98 Å; counted from a metastable form of the clean slab; its class is unchecked against measurements", "r²SCAN+rVV10": -1.1, "rev-vdW-DF2": -0.98, "RPBE-D3": -0.9, "HSE06-D3": -1.01, "ωB97M-V": -1.1}], "agreement": {"margin": 0.05, "all methods": {"on_each_member's_sign": {"agree": 3, "disagree": 0}, "on_each_pair's_order": {"agree": 3, "disagree": 0}}, "rev-vdW-DF2 against r²SCAN+rVV10": {"on_each_member's_sign": {"agree": 3, "disagree": 0}, "on_each_pair's_order": {"agree": 3, "disagree": 0}, "mean_difference": 0.133, "mean_absolute_difference_as_percent_of_the_mean_size": 10.8, "mean_absolute_difference_in_changes_between_members_as_percent_of_their_mean_size": 15.9}, "RPBE-D3 against r²SCAN+rVV10": {"on_each_member's_sign": {"agree": 3, "disagree": 0}, "on_each_pair's_order": {"agree": 3, "disagree": 0}, "mean_difference": 0.193, "mean_absolute_difference_as_percent_of_the_mean_size": 15.7, "mean_absolute_difference_in_changes_between_members_as_percent_of_their_mean_size": 23.0}, "HSE06-D3 against r²SCAN+rVV10": {"on_each_member's_sign": {"agree": 3, "disagree": 0}, "on_each_pair's_order": {"agree": 3, "disagree": 0}, "mean_difference": 0.07, "mean_absolute_difference_as_percent_of_the_mean_size": 5.7, "mean_absolute_difference_in_changes_between_members_as_percent_of_their_mean_size": 7.1}, "ωB97M-V against r²SCAN+rVV10": {"on_each_member's_sign": {"agree": 3, "disagree": 0}, "on_each_pair's_order": {"agree": 3, "disagree": 0}, "mean_difference": 0.03, "mean_absolute_difference_as_percent_of_the_mean_size": 2.4, "mean_absolute_difference_in_changes_between_members_as_percent_of_their_mean_size": 4.4}}}]}